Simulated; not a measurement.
{"series": "Thermal ALD on Mo₃Si(110) with SiH2I2", "what_changes": "the metal's precursor", "about": "These values are gathered from the members' own records, and the series may have further members that aren't given here. A pair of members is compared in the methods that have both. The methods disagree on it if two put it in opposite orders, each by more than any stated margin, and it's otherwise too close to tell if one is within that margin. Signs are counted likewise. A percentage is null where the mean size is within the margin. Agreement between methods doesn't show that they're right.", "quantities": [{"quantity": "the lowest temperature at which the precursor by itself goes on depositing its metal, or a carbide, nitride, oxide or phosphide of it, in K", "methods_and_checks": ["Our own mean-field simulations of thermal ALD on one face of the film, every 25 °C from 50 to 650 °C, with rate constants from plane-wave DFT: rev-vdW-DF2's structures and vibrations, and each functional's single points. Doses are 10 Pa of the precursor for 2 s and 100 Pa of each co-reactant for 10 s. optB88-vdW is close kin to rev-vdW-DF2, and RPBE has no dispersion, which can give a molecule a false barrier to landing. The model has only the film's own surface and buries free carbon only where a quantity says so, so it can miss the decomposition that ends a real window. It assumes that by-products never return, so that an uphill cycle can run, that a dose of Si or B limits itself, and that just one layer of a compound film can react in a cycle, and mixes freely. It also assumes that H and a co-reactant's own species don't crowd the precursor's, though in DFT's layers they do. Many windows rest on that, so a note gives rev-vdW-DF2's value with shared crowding where it differs. Each cycle has its own list of steps, whose choice can change a carbon-bearing precursor's growth hundreds of times, and decide whether there is any. A full layer can jam, since a step's products need their whole size in it, which can give a false lack of growth. Growth can be very sensitive to those sizes: making one residue 7% smaller cut one cycle's a hundredfold, and giving fragments that differ only in H their own sizes, in place of one, moved some onsets by over 200 K, in several functionals alike. Growth counts as the film's where it's near its composition, the precursor doesn't go on depositing with its residues, and no one foreign solid stays favoured, with over one atom a nm² of its foreign elements on the face, through all the doses (in unlimited growth, the precursor's) of the last cycle, or of most of the last ones where they swing. One usually is after some dose, so a real film may be impure. Growth doesn't count as self-limited where a longer dose of the precursor, or of a co-reactant with Al or Zn, was found to raise the deposit steeply, to several layers. All four functionals put every checked deposition from a halide, a carbonyl or RuO4 too far uphill, by about half of its enthalpy's mean size, so a lack of growth, or etching, may be false even where they agree. This model missed our pass mark against published processes (70% of each outcome right, and temperatures within 50 K, better than guessing their median and 75% in order). So did an earlier version, whose cases guided its changes. It ran at its own doses, on flat faces, and is fitted to no case, but wasn't built blind to any. Growth counted, self-limited or not, at any temperature that the paper tried, unless one foreign solid stayed favoured. The figures are rev-vdW-DF2's. Its new cases are too few for a pass. Of 6 processes that grew the metal, it grew it in 3, but all of those are just old cases with one more dose. In 6 that grew an oxide or a nitride, it grew no metal, but nothing else either. For 7 precursors, its temperatures of decomposition were a mean 219 K from the published ones (42% of the absolute temperature; +162 K with its sign), or 120 K (23%; +40 K) if their carbon can become graphite, against 85 K for guessing their median. Many of the published ones are only upper bounds, and one is disputed. On the old cases, which are no test of the changes, it grew the metal in 19 of the 24 that did (RPBE in 4, and rev-vdW-DF2 in 2 if every adsorbate crowds every other), and wrongly in 3 of the 11 that didn't. It was off by 78 K (16%; +58 K) in 18 lowest reported temperatures of growth, against 47 K for guessing, and by 267 K (50%; +255 K) in 8 of decomposition, or 126 K (24%; +37 K) with graphite, against 86 K. Temperatures outside 50 to 650 °C count as those ends, and without graphite 9 of the 15 precursors didn't decompose below 650 °C. Most of the processes that grew the metal burn the ligands of Ru, Rh or Ir, and none confirms the model's growth from a chloride, or of a silicide or an aluminide. The model also missed our pass mark on published processes for Co, Cu, Ni, Pt, W and four nitrides, with no silicide or aluminide among them. They were listed beforehand, but the model was then changed after runs on closely related cycles, and a few weren't calculated. In rev-vdW-DF2 it grew the metal in 13 of 15 that did (7 if every adsorbate crowds every other, and 4 in RPBE), though two of those were only a Cu precursor's own decomposition. The count stayed at 13 until more of nitrogen's steps were added, which made it 14, but that came after these results had been seen, so the gain is no test. It grew the metal in just 2 of 12 more that had been set aside as poorer tests. It grew a conducting nitride in 2 of 10 that did, and only from 450 °C. Of 28 that gave an oxide, another nitride or nothing, it wrongly grew the conductor in 11 (4 with that crowding), and nothing in 14. With O₂ or O₃ as the only co-reactant, all 12 processes of Co, Cu, Ni and W really gave oxides, but it gave the metal in 7. It was off by a mean 122 K (23% of the absolute temperature; +89 K with its sign) in 11 lowest reported temperatures of growth, most of all on the nitrides, against 79 K for guessing their median. In 11 temperatures of decomposition, many only bounds and none on Cu or Ni, it was off by 264 K (51%; +264 K), or 135 K (26%; +84 K) with graphite, against 66 K. Those figures count as 650 °C the 2 that didn't grow below that, and the 7 that didn't decompose (1 with graphite)."], "members": [{"member": "Mo((CH3)3CN)2(N(CH3)2)2", "note": "No temperature can be given in RPBE. With shared crowding, 523 K. Any metal from the precursor by itself grows at this compound face's rates, though it would soon cover the face, so such growth may be false. The precursor's carbon has no sink in the model's main runs, so any that stays shuts the face, and limits the growth by assumption. A lack of deposition by the precursor alone, or a window's upper end, is therefore no sign that it's stable. In the other limit, if its carbon can also become graphite with no barrier, which may be too easy, the precursor alone first goes on depositing at 250 °C in rev-vdW-DF2. Only bare C atoms and chains become graphite, so any other fragments can jam the face, and delay that by over 100 K. Near or below the simulated amounts of N*, DFT's layers rebuild the face or react, so their saturation is unsure, and a real face may go on reacting.", "rev-vdW-DF2": 548.0, "r²SCAN+rVV10": 623.0, "optB88-vdW": 573.0}, {"member": "Mo(C6H6)2", "note": "No temperature can be given in rev-vdW-DF2, r²SCAN+rVV10, optB88-vdW and RPBE. The precursor's carbon has no sink in the model's main runs, so any that stays shuts the face, and limits the growth by assumption. A lack of deposition by the precursor alone, or a window's upper end, is therefore no sign that it's stable. In the other limit, if its carbon can also become graphite with no barrier, which may be too easy, the precursor alone first goes on depositing at 300 °C in rev-vdW-DF2. Only bare C atoms and chains become graphite, so any other fragments can jam the face, and delay that by over 100 K."}, {"member": "Mo(CO)6", "note": "No temperature can be given in rev-vdW-DF2, r²SCAN+rVV10 and RPBE. Any metal from the precursor by itself grows at this compound face's rates, though it would soon cover the face, so such growth may be false. The precursor's carbon has no sink in the model's main runs, so any that stays shuts the face, and limits the growth by assumption. A lack of deposition by the precursor alone, or a window's upper end, is therefore no sign that it's stable. In the other limit, if its carbon can also become graphite with no barrier, which may be too easy, the precursor alone still stops up to 650 °C in rev-vdW-DF2. Other residues, or fragments that don't reach bare C, can still shut the face, so that is no sign of stability either.", "optB88-vdW": 873.0}, {"member": "Mo(N(CH3)2)4", "note": "No temperature can be given in RPBE. Any metal from the precursor by itself grows at this compound face's rates, though it would soon cover the face, so such growth may be false. The precursor's carbon has no sink in the model's main runs, so any that stays shuts the face, and limits the growth by assumption. A lack of deposition by the precursor alone, or a window's upper end, is therefore no sign that it's stable. In the other limit, if its carbon can also become graphite with no barrier, which may be too easy, the precursor alone first goes on depositing at 100 °C in rev-vdW-DF2. Only bare C atoms and chains become graphite, so any other fragments can jam the face, and delay that by over 100 K.", "rev-vdW-DF2": 398.0, "r²SCAN+rVV10": 473.0, "optB88-vdW": 448.0}, {"member": "Mo(PF3)6", "note": "None up to 923 K in rev-vdW-DF2, r²SCAN+rVV10, optB88-vdW and RPBE."}, {"member": "MoBr4", "note": "None up to 923 K in r²SCAN+rVV10 and RPBE. Any metal from the precursor by itself grows at this compound face's rates, though it would soon cover the face, so such growth may be false. MoBr3 leaves as fast as its vapour pressure in the model allows at 400 °C in r²SCAN+rVV10. That rate is an upper bound, and the pressure can be several powers of ten off, so any etching, onset or end of growth there is unsure.", "rev-vdW-DF2": 648.0, "optB88-vdW": 698.0}, {"member": "MoCl4", "note": "None up to 923 K in rev-vdW-DF2, r²SCAN+rVV10, optB88-vdW and RPBE."}, {"member": "MoCl5", "note": "None up to 923 K in rev-vdW-DF2, r²SCAN+rVV10, optB88-vdW and RPBE."}, {"member": "MoF5", "note": "None up to 923 K in rev-vdW-DF2, r²SCAN+rVV10, optB88-vdW and RPBE. MoF4 leaves as fast as its vapour pressure in the model allows at 100 °C in rev-vdW-DF2; 150 °C in optB88-vdW. That rate is an upper bound, and the pressure can be several powers of ten off, so any etching, onset or end of growth there is unsure. Near or below the simulated amounts of F*, DFT's layers rebuild the face or react, so their saturation is unsure, and a real face may go on reacting."}, {"member": "MoF6", "note": "None up to 923 K in rev-vdW-DF2, r²SCAN+rVV10, optB88-vdW and RPBE. Near or below the simulated amounts of F*, DFT's layers rebuild the face or react, so their saturation is unsure, and a real face may go on reacting."}, {"member": "MoH2Cp2", "note": "No temperature can be given in rev-vdW-DF2, r²SCAN+rVV10 and RPBE. With shared crowding, 773 K. Any metal from the precursor by itself grows at this compound face's rates, though it would soon cover the face, so such growth may be false. The precursor's carbon has no sink in the model's main runs, so any that stays shuts the face, and limits the growth by assumption. A lack of deposition by the precursor alone, or a window's upper end, is therefore no sign that it's stable. In the other limit, if its carbon can also become graphite with no barrier, which may be too easy, the precursor alone first goes on depositing at 500 °C in rev-vdW-DF2. Only bare C atoms and chains become graphite, so any other fragments can jam the face, and delay that by over 100 K.", "optB88-vdW": 873.0}, {"member": "MoI4", "note": "Any metal from the precursor by itself grows at this compound face's rates, though it would soon cover the face, so such growth may be false. MoI3 leaves as fast as its vapour pressure in the model allows at 425 to 450 °C in r²SCAN+rVV10. That rate is an upper bound, and the pressure can be several powers of ten off, so any etching, onset or end of growth there is unsure. In rev-vdW-DF2 MoI4's dose is over 10,000 times its vapour pressure at 50 to 75 °C, so it would probably just condense there. The model doesn't let it, so any growth there may be false.", "rev-vdW-DF2": 423.0, "r²SCAN+rVV10": 498.0, "optB88-vdW": 448.0, "RPBE": 398.0}, {"member": "MoO2Br2", "note": "None up to 923 K in rev-vdW-DF2, r²SCAN+rVV10, optB88-vdW and RPBE. SiO leaves as fast as its vapour pressure in the model allows at 550 °C in rev-vdW-DF2; 425 °C in RPBE. That rate is an upper bound, and the pressure can be several powers of ten off, so any etching, onset or end of growth there is unsure. Near or below the simulated amounts of O*, DFT's layers rebuild the face or react, so their saturation is unsure, and a real face may go on reacting."}, {"member": "MoO2Cl2", "note": "None up to 923 K in rev-vdW-DF2, r²SCAN+rVV10, optB88-vdW and RPBE. SiO leaves as fast as its vapour pressure in the model allows at 550 °C in rev-vdW-DF2; 425 °C in RPBE. That rate is an upper bound, and the pressure can be several powers of ten off, so any etching, onset or end of growth there is unsure. Near or below the simulated amounts of O*, DFT's layers rebuild the face or react, so their saturation is unsure, and a real face may go on reacting."}, {"member": "MoOCl4", "note": "None up to 923 K in rev-vdW-DF2, r²SCAN+rVV10, optB88-vdW and RPBE. Near or below the simulated amounts of O*, DFT's layers rebuild the face or react, so their saturation is unsure, and a real face may go on reacting."}], "agreement": {"margin": 25.0, "all methods but RPBE": {"on_each_member's_sign": {"agree": 4, "disagree": 0}, "on_each_pair's_order": {"agree": 5, "disagree": 0, "too_close_to_tell": 1}}, "all methods": {"on_each_member's_sign": {"agree": 4, "disagree": 0}, "on_each_pair's_order": {"agree": 5, "disagree": 0, "too_close_to_tell": 1}}, "rev-vdW-DF2 against optB88-vdW": {"on_each_member's_sign": {"agree": 4, "disagree": 0}, "on_each_pair's_order": {"agree": 5, "disagree": 0, "too_close_to_tell": 1}, "mean_difference": -37.5, "mean_absolute_difference_as_percent_of_the_mean_size": 6.9, "mean_absolute_difference_in_changes_between_members_as_percent_of_their_mean_size": 11.4}, "r²SCAN+rVV10 against optB88-vdW": {"on_each_member's_sign": {"agree": 3, "disagree": 0}, "on_each_pair's_order": {"agree": 2, "disagree": 0, "too_close_to_tell": 1}, "mean_difference": 41.7, "mean_absolute_difference_as_percent_of_the_mean_size": 8.5, "mean_absolute_difference_in_changes_between_members_as_percent_of_their_mean_size": 20.0}}}, {"quantity": "the lowest temperature at which one dose of the precursor by itself leaves a C atom a nm² in broken ligands, in K", "methods_and_checks": ["Our own mean-field simulations of thermal ALD on one face of the film, every 25 °C from 50 to 650 °C, with rate constants from plane-wave DFT: rev-vdW-DF2's structures and vibrations, and each functional's single points. Doses are 10 Pa of the precursor for 2 s and 100 Pa of each co-reactant for 10 s. optB88-vdW is close kin to rev-vdW-DF2, and RPBE has no dispersion, which can give a molecule a false barrier to landing. The model has only the film's own surface and buries free carbon only where a quantity says so, so it can miss the decomposition that ends a real window. It assumes that by-products never return, so that an uphill cycle can run, that a dose of Si or B limits itself, and that just one layer of a compound film can react in a cycle, and mixes freely. It also assumes that H and a co-reactant's own species don't crowd the precursor's, though in DFT's layers they do. Many windows rest on that, so a note gives rev-vdW-DF2's value with shared crowding where it differs. Each cycle has its own list of steps, whose choice can change a carbon-bearing precursor's growth hundreds of times, and decide whether there is any. A full layer can jam, since a step's products need their whole size in it, which can give a false lack of growth. Growth can be very sensitive to those sizes: making one residue 7% smaller cut one cycle's a hundredfold, and giving fragments that differ only in H their own sizes, in place of one, moved some onsets by over 200 K, in several functionals alike. Growth counts as the film's where it's near its composition, the precursor doesn't go on depositing with its residues, and no one foreign solid stays favoured, with over one atom a nm² of its foreign elements on the face, through all the doses (in unlimited growth, the precursor's) of the last cycle, or of most of the last ones where they swing. One usually is after some dose, so a real film may be impure. Growth doesn't count as self-limited where a longer dose of the precursor, or of a co-reactant with Al or Zn, was found to raise the deposit steeply, to several layers. All four functionals put every checked deposition from a halide, a carbonyl or RuO4 too far uphill, by about half of its enthalpy's mean size, so a lack of growth, or etching, may be false even where they agree. This model missed our pass mark against published processes (70% of each outcome right, and temperatures within 50 K, better than guessing their median and 75% in order). So did an earlier version, whose cases guided its changes. It ran at its own doses, on flat faces, and is fitted to no case, but wasn't built blind to any. Growth counted, self-limited or not, at any temperature that the paper tried, unless one foreign solid stayed favoured. The figures are rev-vdW-DF2's. Its new cases are too few for a pass. Of 6 processes that grew the metal, it grew it in 3, but all of those are just old cases with one more dose. In 6 that grew an oxide or a nitride, it grew no metal, but nothing else either. For 7 precursors, its temperatures of decomposition were a mean 219 K from the published ones (42% of the absolute temperature; +162 K with its sign), or 120 K (23%; +40 K) if their carbon can become graphite, against 85 K for guessing their median. Many of the published ones are only upper bounds, and one is disputed. On the old cases, which are no test of the changes, it grew the metal in 19 of the 24 that did (RPBE in 4, and rev-vdW-DF2 in 2 if every adsorbate crowds every other), and wrongly in 3 of the 11 that didn't. It was off by 78 K (16%; +58 K) in 18 lowest reported temperatures of growth, against 47 K for guessing, and by 267 K (50%; +255 K) in 8 of decomposition, or 126 K (24%; +37 K) with graphite, against 86 K. Temperatures outside 50 to 650 °C count as those ends, and without graphite 9 of the 15 precursors didn't decompose below 650 °C. Most of the processes that grew the metal burn the ligands of Ru, Rh or Ir, and none confirms the model's growth from a chloride, or of a silicide or an aluminide. The model also missed our pass mark on published processes for Co, Cu, Ni, Pt, W and four nitrides, with no silicide or aluminide among them. They were listed beforehand, but the model was then changed after runs on closely related cycles, and a few weren't calculated. In rev-vdW-DF2 it grew the metal in 13 of 15 that did (7 if every adsorbate crowds every other, and 4 in RPBE), though two of those were only a Cu precursor's own decomposition. The count stayed at 13 until more of nitrogen's steps were added, which made it 14, but that came after these results had been seen, so the gain is no test. It grew the metal in just 2 of 12 more that had been set aside as poorer tests. It grew a conducting nitride in 2 of 10 that did, and only from 450 °C. Of 28 that gave an oxide, another nitride or nothing, it wrongly grew the conductor in 11 (4 with that crowding), and nothing in 14. With O₂ or O₃ as the only co-reactant, all 12 processes of Co, Cu, Ni and W really gave oxides, but it gave the metal in 7. It was off by a mean 122 K (23% of the absolute temperature; +89 K with its sign) in 11 lowest reported temperatures of growth, most of all on the nitrides, against 79 K for guessing their median. In 11 temperatures of decomposition, many only bounds and none on Cu or Ni, it was off by 264 K (51%; +264 K), or 135 K (26%; +84 K) with graphite, against 66 K. Those figures count as 650 °C the 2 that didn't grow below that, and the 7 that didn't decompose (1 with graphite)."], "members": [{"member": "Mo((CH3)3CN)2(N(CH3)2)2", "note": "None up to 923 K in RPBE. Perhaps lower in rev-vdW-DF2. Any metal from the precursor by itself grows at this compound face's rates, though it would soon cover the face, so such growth may be false. The precursor's carbon has no sink in the model's main runs, so any that stays shuts the face, and limits the growth by assumption. A lack of deposition by the precursor alone, or a window's upper end, is therefore no sign that it's stable. In the other limit, if its carbon can also become graphite with no barrier, which may be too easy, the precursor alone first goes on depositing at 250 °C in rev-vdW-DF2. Only bare C atoms and chains become graphite, so any other fragments can jam the face, and delay that by over 100 K. Near or below the simulated amounts of N*, DFT's layers rebuild the face or react, so their saturation is unsure, and a real face may go on reacting.", "rev-vdW-DF2": 323.0, "r²SCAN+rVV10": 348.0, "optB88-vdW": 348.0}, {"member": "Mo(C6H6)2", "note": "None up to 923 K in RPBE. Perhaps lower in rev-vdW-DF2, r²SCAN+rVV10 and optB88-vdW. The precursor's carbon has no sink in the model's main runs, so any that stays shuts the face, and limits the growth by assumption. A lack of deposition by the precursor alone, or a window's upper end, is therefore no sign that it's stable. In the other limit, if its carbon can also become graphite with no barrier, which may be too easy, the precursor alone first goes on depositing at 300 °C in rev-vdW-DF2. Only bare C atoms and chains become graphite, so any other fragments can jam the face, and delay that by over 100 K.", "rev-vdW-DF2": 323.0, "r²SCAN+rVV10": 323.0, "optB88-vdW": 323.0}, {"member": "Mo(CO)6", "note": "None up to 923 K in rev-vdW-DF2, r²SCAN+rVV10, optB88-vdW and RPBE. Any metal from the precursor by itself grows at this compound face's rates, though it would soon cover the face, so such growth may be false. The precursor's carbon has no sink in the model's main runs, so any that stays shuts the face, and limits the growth by assumption. A lack of deposition by the precursor alone, or a window's upper end, is therefore no sign that it's stable. In the other limit, if its carbon can also become graphite with no barrier, which may be too easy, the precursor alone still stops up to 650 °C in rev-vdW-DF2. Other residues, or fragments that don't reach bare C, can still shut the face, so that is no sign of stability either."}, {"member": "Mo(N(CH3)2)4", "note": "None up to 923 K in RPBE. Perhaps lower in rev-vdW-DF2, r²SCAN+rVV10 and optB88-vdW. Any metal from the precursor by itself grows at this compound face's rates, though it would soon cover the face, so such growth may be false. The precursor's carbon has no sink in the model's main runs, so any that stays shuts the face, and limits the growth by assumption. A lack of deposition by the precursor alone, or a window's upper end, is therefore no sign that it's stable. In the other limit, if its carbon can also become graphite with no barrier, which may be too easy, the precursor alone first goes on depositing at 100 °C in rev-vdW-DF2. Only bare C atoms and chains become graphite, so any other fragments can jam the face, and delay that by over 100 K.", "rev-vdW-DF2": 323.0, "r²SCAN+rVV10": 323.0, "optB88-vdW": 323.0}, {"member": "MoH2Cp2", "note": "Perhaps lower in rev-vdW-DF2, r²SCAN+rVV10 and optB88-vdW. Any metal from the precursor by itself grows at this compound face's rates, though it would soon cover the face, so such growth may be false. The precursor's carbon has no sink in the model's main runs, so any that stays shuts the face, and limits the growth by assumption. A lack of deposition by the precursor alone, or a window's upper end, is therefore no sign that it's stable. In the other limit, if its carbon can also become graphite with no barrier, which may be too easy, the precursor alone first goes on depositing at 500 °C in rev-vdW-DF2. Only bare C atoms and chains become graphite, so any other fragments can jam the face, and delay that by over 100 K.", "rev-vdW-DF2": 323.0, "r²SCAN+rVV10": 323.0, "optB88-vdW": 323.0, "RPBE": 923.0}], "agreement": {"margin": 25.0, "all methods but RPBE": {"on_each_member's_sign": {"agree": 4, "disagree": 0}, "on_each_pair's_order": {"agree": 0, "disagree": 0, "too_close_to_tell": 6}}, "all methods": {"on_each_member's_sign": {"agree": 4, "disagree": 0}, "on_each_pair's_order": {"agree": 0, "disagree": 0, "too_close_to_tell": 6}}, "r²SCAN+rVV10 against rev-vdW-DF2": {"on_each_member's_sign": {"agree": 4, "disagree": 0}, "on_each_pair's_order": {"agree": 0, "disagree": 0, "too_close_to_tell": 6}, "mean_difference": 6.25, "mean_absolute_difference_as_percent_of_the_mean_size": 1.9, "mean_absolute_difference_in_changes_between_members_as_percent_of_their_mean_size": null}, "optB88-vdW against rev-vdW-DF2": {"on_each_member's_sign": {"agree": 4, "disagree": 0}, "on_each_pair's_order": {"agree": 0, "disagree": 0, "too_close_to_tell": 6}, "mean_difference": 6.25, "mean_absolute_difference_as_percent_of_the_mean_size": 1.9, "mean_absolute_difference_in_changes_between_members_as_percent_of_their_mean_size": null}}}, {"quantity": "the lowest temperature at which the precursor by itself goes on depositing if its carbon can also become graphite with no barrier, in K", "methods_and_checks": ["Our own mean-field simulations of thermal ALD on one face of the film, every 25 °C from 50 to 650 °C, with rate constants from plane-wave DFT: rev-vdW-DF2's structures and vibrations, and each functional's single points. Doses are 10 Pa of the precursor for 2 s and 100 Pa of each co-reactant for 10 s. optB88-vdW is close kin to rev-vdW-DF2, and RPBE has no dispersion, which can give a molecule a false barrier to landing. The model has only the film's own surface and buries free carbon only where a quantity says so, so it can miss the decomposition that ends a real window. It assumes that by-products never return, so that an uphill cycle can run, that a dose of Si or B limits itself, and that just one layer of a compound film can react in a cycle, and mixes freely. It also assumes that H and a co-reactant's own species don't crowd the precursor's, though in DFT's layers they do. Many windows rest on that, so a note gives rev-vdW-DF2's value with shared crowding where it differs. Each cycle has its own list of steps, whose choice can change a carbon-bearing precursor's growth hundreds of times, and decide whether there is any. A full layer can jam, since a step's products need their whole size in it, which can give a false lack of growth. Growth can be very sensitive to those sizes: making one residue 7% smaller cut one cycle's a hundredfold, and giving fragments that differ only in H their own sizes, in place of one, moved some onsets by over 200 K, in several functionals alike. Growth counts as the film's where it's near its composition, the precursor doesn't go on depositing with its residues, and no one foreign solid stays favoured, with over one atom a nm² of its foreign elements on the face, through all the doses (in unlimited growth, the precursor's) of the last cycle, or of most of the last ones where they swing. One usually is after some dose, so a real film may be impure. Growth doesn't count as self-limited where a longer dose of the precursor, or of a co-reactant with Al or Zn, was found to raise the deposit steeply, to several layers. All four functionals put every checked deposition from a halide, a carbonyl or RuO4 too far uphill, by about half of its enthalpy's mean size, so a lack of growth, or etching, may be false even where they agree. This model missed our pass mark against published processes (70% of each outcome right, and temperatures within 50 K, better than guessing their median and 75% in order). So did an earlier version, whose cases guided its changes. It ran at its own doses, on flat faces, and is fitted to no case, but wasn't built blind to any. Growth counted, self-limited or not, at any temperature that the paper tried, unless one foreign solid stayed favoured. The figures are rev-vdW-DF2's. Its new cases are too few for a pass. Of 6 processes that grew the metal, it grew it in 3, but all of those are just old cases with one more dose. In 6 that grew an oxide or a nitride, it grew no metal, but nothing else either. For 7 precursors, its temperatures of decomposition were a mean 219 K from the published ones (42% of the absolute temperature; +162 K with its sign), or 120 K (23%; +40 K) if their carbon can become graphite, against 85 K for guessing their median. Many of the published ones are only upper bounds, and one is disputed. On the old cases, which are no test of the changes, it grew the metal in 19 of the 24 that did (RPBE in 4, and rev-vdW-DF2 in 2 if every adsorbate crowds every other), and wrongly in 3 of the 11 that didn't. It was off by 78 K (16%; +58 K) in 18 lowest reported temperatures of growth, against 47 K for guessing, and by 267 K (50%; +255 K) in 8 of decomposition, or 126 K (24%; +37 K) with graphite, against 86 K. Temperatures outside 50 to 650 °C count as those ends, and without graphite 9 of the 15 precursors didn't decompose below 650 °C. Most of the processes that grew the metal burn the ligands of Ru, Rh or Ir, and none confirms the model's growth from a chloride, or of a silicide or an aluminide. The model also missed our pass mark on published processes for Co, Cu, Ni, Pt, W and four nitrides, with no silicide or aluminide among them. They were listed beforehand, but the model was then changed after runs on closely related cycles, and a few weren't calculated. In rev-vdW-DF2 it grew the metal in 13 of 15 that did (7 if every adsorbate crowds every other, and 4 in RPBE), though two of those were only a Cu precursor's own decomposition. The count stayed at 13 until more of nitrogen's steps were added, which made it 14, but that came after these results had been seen, so the gain is no test. It grew the metal in just 2 of 12 more that had been set aside as poorer tests. It grew a conducting nitride in 2 of 10 that did, and only from 450 °C. Of 28 that gave an oxide, another nitride or nothing, it wrongly grew the conductor in 11 (4 with that crowding), and nothing in 14. With O₂ or O₃ as the only co-reactant, all 12 processes of Co, Cu, Ni and W really gave oxides, but it gave the metal in 7. It was off by a mean 122 K (23% of the absolute temperature; +89 K with its sign) in 11 lowest reported temperatures of growth, most of all on the nitrides, against 79 K for guessing their median. In 11 temperatures of decomposition, many only bounds and none on Cu or Ni, it was off by 264 K (51%; +264 K), or 135 K (26%; +84 K) with graphite, against 66 K. Those figures count as 650 °C the 2 that didn't grow below that, and the 7 that didn't decompose (1 with graphite)."], "members": [{"member": "Mo((CH3)3CN)2(N(CH3)2)2", "note": "No temperature can be given in RPBE. Any metal from the precursor by itself grows at this compound face's rates, though it would soon cover the face, so such growth may be false. The precursor's carbon has no sink in the model's main runs, so any that stays shuts the face, and limits the growth by assumption. A lack of deposition by the precursor alone, or a window's upper end, is therefore no sign that it's stable. In the other limit, if its carbon can also become graphite with no barrier, which may be too easy, the precursor alone first goes on depositing at 250 °C in rev-vdW-DF2. Only bare C atoms and chains become graphite, so any other fragments can jam the face, and delay that by over 100 K. Near or below the simulated amounts of N*, DFT's layers rebuild the face or react, so their saturation is unsure, and a real face may go on reacting.", "rev-vdW-DF2": 523.0, "r²SCAN+rVV10": 623.0, "optB88-vdW": 573.0}, {"member": "Mo(C6H6)2", "note": "No temperature can be given in RPBE. The precursor's carbon has no sink in the model's main runs, so any that stays shuts the face, and limits the growth by assumption. A lack of deposition by the precursor alone, or a window's upper end, is therefore no sign that it's stable. In the other limit, if its carbon can also become graphite with no barrier, which may be too easy, the precursor alone first goes on depositing at 300 °C in rev-vdW-DF2. Only bare C atoms and chains become graphite, so any other fragments can jam the face, and delay that by over 100 K.", "rev-vdW-DF2": 573.0, "r²SCAN+rVV10": 598.0, "optB88-vdW": 598.0}, {"member": "Mo(CO)6", "note": "No temperature can be given in rev-vdW-DF2, r²SCAN+rVV10 and RPBE. Any metal from the precursor by itself grows at this compound face's rates, though it would soon cover the face, so such growth may be false. The precursor's carbon has no sink in the model's main runs, so any that stays shuts the face, and limits the growth by assumption. A lack of deposition by the precursor alone, or a window's upper end, is therefore no sign that it's stable. In the other limit, if its carbon can also become graphite with no barrier, which may be too easy, the precursor alone still stops up to 650 °C in rev-vdW-DF2. Other residues, or fragments that don't reach bare C, can still shut the face, so that is no sign of stability either.", "optB88-vdW": 873.0}, {"member": "Mo(N(CH3)2)4", "note": "No temperature can be given in RPBE. With shared crowding, 423 K. Any metal from the precursor by itself grows at this compound face's rates, though it would soon cover the face, so such growth may be false. The precursor's carbon has no sink in the model's main runs, so any that stays shuts the face, and limits the growth by assumption. A lack of deposition by the precursor alone, or a window's upper end, is therefore no sign that it's stable. In the other limit, if its carbon can also become graphite with no barrier, which may be too easy, the precursor alone first goes on depositing at 100 °C in rev-vdW-DF2. Only bare C atoms and chains become graphite, so any other fragments can jam the face, and delay that by over 100 K.", "rev-vdW-DF2": 373.0, "r²SCAN+rVV10": 448.0, "optB88-vdW": 373.0}, {"member": "MoH2Cp2", "note": "Any metal from the precursor by itself grows at this compound face's rates, though it would soon cover the face, so such growth may be false. The precursor's carbon has no sink in the model's main runs, so any that stays shuts the face, and limits the growth by assumption. A lack of deposition by the precursor alone, or a window's upper end, is therefore no sign that it's stable. In the other limit, if its carbon can also become graphite with no barrier, which may be too easy, the precursor alone first goes on depositing at 500 °C in rev-vdW-DF2. Only bare C atoms and chains become graphite, so any other fragments can jam the face, and delay that by over 100 K.", "rev-vdW-DF2": 773.0, "r²SCAN+rVV10": 848.0, "optB88-vdW": 748.0, "RPBE": 923.0}], "agreement": {"margin": 25.0, "all methods but RPBE": {"on_each_member's_sign": {"agree": 4, "disagree": 0}, "on_each_pair's_order": {"agree": 5, "disagree": 0, "too_close_to_tell": 1}}, "all methods": {"on_each_member's_sign": {"agree": 4, "disagree": 0}, "on_each_pair's_order": {"agree": 5, "disagree": 0, "too_close_to_tell": 1}}, "rev-vdW-DF2 against optB88-vdW": {"on_each_member's_sign": {"agree": 4, "disagree": 0}, "on_each_pair's_order": {"agree": 5, "disagree": 0, "too_close_to_tell": 1}, "mean_difference": -12.5, "mean_absolute_difference_as_percent_of_the_mean_size": 4.4, "mean_absolute_difference_in_changes_between_members_as_percent_of_their_mean_size": 21.7}, "r²SCAN+rVV10 against optB88-vdW": {"on_each_member's_sign": {"agree": 4, "disagree": 0}, "on_each_pair's_order": {"agree": 5, "disagree": 0, "too_close_to_tell": 1}, "mean_difference": 56.2, "mean_absolute_difference_as_percent_of_the_mean_size": 9.8, "mean_absolute_difference_in_changes_between_members_as_percent_of_their_mean_size": 28.3}}}, {"quantity": "the width of the film's window of self-limited growth up to 400 °C, in K (25 for each temperature in it)", "methods_and_checks": ["Our own mean-field simulations of thermal ALD on one face of the film, every 25 °C from 50 to 650 °C, with rate constants from plane-wave DFT: rev-vdW-DF2's structures and vibrations, and each functional's single points. Doses are 10 Pa of the precursor for 2 s and 100 Pa of each co-reactant for 10 s. optB88-vdW is close kin to rev-vdW-DF2, and RPBE has no dispersion, which can give a molecule a false barrier to landing. The model has only the film's own surface and buries free carbon only where a quantity says so, so it can miss the decomposition that ends a real window. It assumes that by-products never return, so that an uphill cycle can run, that a dose of Si or B limits itself, and that just one layer of a compound film can react in a cycle, and mixes freely. It also assumes that H and a co-reactant's own species don't crowd the precursor's, though in DFT's layers they do. Many windows rest on that, so a note gives rev-vdW-DF2's value with shared crowding where it differs. Each cycle has its own list of steps, whose choice can change a carbon-bearing precursor's growth hundreds of times, and decide whether there is any. A full layer can jam, since a step's products need their whole size in it, which can give a false lack of growth. Growth can be very sensitive to those sizes: making one residue 7% smaller cut one cycle's a hundredfold, and giving fragments that differ only in H their own sizes, in place of one, moved some onsets by over 200 K, in several functionals alike. Growth counts as the film's where it's near its composition, the precursor doesn't go on depositing with its residues, and no one foreign solid stays favoured, with over one atom a nm² of its foreign elements on the face, through all the doses (in unlimited growth, the precursor's) of the last cycle, or of most of the last ones where they swing. One usually is after some dose, so a real film may be impure. Growth doesn't count as self-limited where a longer dose of the precursor, or of a co-reactant with Al or Zn, was found to raise the deposit steeply, to several layers. All four functionals put every checked deposition from a halide, a carbonyl or RuO4 too far uphill, by about half of its enthalpy's mean size, so a lack of growth, or etching, may be false even where they agree. This model missed our pass mark against published processes (70% of each outcome right, and temperatures within 50 K, better than guessing their median and 75% in order). So did an earlier version, whose cases guided its changes. It ran at its own doses, on flat faces, and is fitted to no case, but wasn't built blind to any. Growth counted, self-limited or not, at any temperature that the paper tried, unless one foreign solid stayed favoured. The figures are rev-vdW-DF2's. Its new cases are too few for a pass. Of 6 processes that grew the metal, it grew it in 3, but all of those are just old cases with one more dose. In 6 that grew an oxide or a nitride, it grew no metal, but nothing else either. For 7 precursors, its temperatures of decomposition were a mean 219 K from the published ones (42% of the absolute temperature; +162 K with its sign), or 120 K (23%; +40 K) if their carbon can become graphite, against 85 K for guessing their median. Many of the published ones are only upper bounds, and one is disputed. On the old cases, which are no test of the changes, it grew the metal in 19 of the 24 that did (RPBE in 4, and rev-vdW-DF2 in 2 if every adsorbate crowds every other), and wrongly in 3 of the 11 that didn't. It was off by 78 K (16%; +58 K) in 18 lowest reported temperatures of growth, against 47 K for guessing, and by 267 K (50%; +255 K) in 8 of decomposition, or 126 K (24%; +37 K) with graphite, against 86 K. Temperatures outside 50 to 650 °C count as those ends, and without graphite 9 of the 15 precursors didn't decompose below 650 °C. Most of the processes that grew the metal burn the ligands of Ru, Rh or Ir, and none confirms the model's growth from a chloride, or of a silicide or an aluminide. The model also missed our pass mark on published processes for Co, Cu, Ni, Pt, W and four nitrides, with no silicide or aluminide among them. They were listed beforehand, but the model was then changed after runs on closely related cycles, and a few weren't calculated. In rev-vdW-DF2 it grew the metal in 13 of 15 that did (7 if every adsorbate crowds every other, and 4 in RPBE), though two of those were only a Cu precursor's own decomposition. The count stayed at 13 until more of nitrogen's steps were added, which made it 14, but that came after these results had been seen, so the gain is no test. It grew the metal in just 2 of 12 more that had been set aside as poorer tests. It grew a conducting nitride in 2 of 10 that did, and only from 450 °C. Of 28 that gave an oxide, another nitride or nothing, it wrongly grew the conductor in 11 (4 with that crowding), and nothing in 14. With O₂ or O₃ as the only co-reactant, all 12 processes of Co, Cu, Ni and W really gave oxides, but it gave the metal in 7. It was off by a mean 122 K (23% of the absolute temperature; +89 K with its sign) in 11 lowest reported temperatures of growth, most of all on the nitrides, against 79 K for guessing their median. In 11 temperatures of decomposition, many only bounds and none on Cu or Ni, it was off by 264 K (51%; +264 K), or 135 K (26%; +84 K) with graphite, against 66 K. Those figures count as 650 °C the 2 that didn't grow below that, and the 7 that didn't decompose (1 with graphite)."], "members": [{"member": "Mo((CH3)3CN)2(N(CH3)2)2", "note": "Any metal from the precursor by itself grows at this compound face's rates, though it would soon cover the face, so such growth may be false. The precursor's carbon has no sink in the model's main runs, so any that stays shuts the face, and limits the growth by assumption. A lack of deposition by the precursor alone, or a window's upper end, is therefore no sign that it's stable. In the other limit, if its carbon can also become graphite with no barrier, which may be too easy, the precursor alone first goes on depositing at 250 °C in rev-vdW-DF2. Only bare C atoms and chains become graphite, so any other fragments can jam the face, and delay that by over 100 K. Growth counts as self-limited at 375 °C in r²SCAN+rVV10, though it's unlimited at a lower temperature. Only thresholds tell the two apart, so it may still rise in step with the dose. Near or below the simulated amounts of N*, DFT's layers rebuild the face or react, so their saturation is unsure, and a real face may go on reacting.", "rev-vdW-DF2": 0.0, "r²SCAN+rVV10": 0.0, "optB88-vdW": 0.0, "RPBE": 0.0}, {"member": "Mo(C6H6)2", "note": "The precursor's carbon has no sink in the model's main runs, so any that stays shuts the face, and limits the growth by assumption. A lack of deposition by the precursor alone, or a window's upper end, is therefore no sign that it's stable. In the other limit, if its carbon can also become graphite with no barrier, which may be too easy, the precursor alone first goes on depositing at 300 °C in rev-vdW-DF2. Only bare C atoms and chains become graphite, so any other fragments can jam the face, and delay that by over 100 K. ", "rev-vdW-DF2": 0.0, "r²SCAN+rVV10": 0.0, "optB88-vdW": 0.0, "RPBE": 0.0}, {"member": "Mo(CO)6", "note": "Any metal from the precursor by itself grows at this compound face's rates, though it would soon cover the face, so such growth may be false. The precursor's carbon has no sink in the model's main runs, so any that stays shuts the face, and limits the growth by assumption. A lack of deposition by the precursor alone, or a window's upper end, is therefore no sign that it's stable. In the other limit, if its carbon can also become graphite with no barrier, which may be too easy, the precursor alone still stops up to 650 °C in rev-vdW-DF2. Other residues, or fragments that don't reach bare C, can still shut the face, so that is no sign of stability either. ", "rev-vdW-DF2": 0.0, "r²SCAN+rVV10": 0.0, "optB88-vdW": 0.0, "RPBE": 0.0}, {"member": "Mo(N(CH3)2)4", "note": "Any metal from the precursor by itself grows at this compound face's rates, though it would soon cover the face, so such growth may be false. The precursor's carbon has no sink in the model's main runs, so any that stays shuts the face, and limits the growth by assumption. A lack of deposition by the precursor alone, or a window's upper end, is therefore no sign that it's stable. In the other limit, if its carbon can also become graphite with no barrier, which may be too easy, the precursor alone first goes on depositing at 100 °C in rev-vdW-DF2. Only bare C atoms and chains become graphite, so any other fragments can jam the face, and delay that by over 100 K. Growth counts as self-limited at 275 to 300 °C in optB88-vdW, though it's unlimited at a lower temperature. Only thresholds tell the two apart, so it may still rise in step with the dose.", "rev-vdW-DF2": 0.0, "r²SCAN+rVV10": 0.0, "optB88-vdW": 0.0, "RPBE": 0.0}, {"member": "Mo(PF3)6", "rev-vdW-DF2": 0.0, "r²SCAN+rVV10": 0.0, "optB88-vdW": 0.0, "RPBE": 0.0}, {"member": "MoBr4", "note": "Any metal from the precursor by itself grows at this compound face's rates, though it would soon cover the face, so such growth may be false. MoBr3 leaves as fast as its vapour pressure in the model allows at 400 °C in r²SCAN+rVV10. That rate is an upper bound, and the pressure can be several powers of ten off, so any etching, onset or end of growth there is unsure. In rev-vdW-DF2 at 225 to 400 °C a dose converts or removes nearly all of the main solid in the one layer within reach, so with a deeper reach it might go on.", "rev-vdW-DF2": 0.0, "r²SCAN+rVV10": 0.0, "optB88-vdW": 0.0, "RPBE": 0.0}, {"member": "MoCl4", "note": "In rev-vdW-DF2 at 175 to 400 °C a dose converts or removes nearly all of the main solid in the one layer within reach, so with a deeper reach it might go on.", "rev-vdW-DF2": 0.0, "r²SCAN+rVV10": 0.0, "optB88-vdW": 0.0, "RPBE": 0.0}, {"member": "MoCl5", "note": "MoCl4 leaves as fast as its vapour pressure in the model allows at 75 °C in optB88-vdW. That rate is an upper bound, and the pressure can be several powers of ten off, so any etching, onset or end of growth there is unsure. In rev-vdW-DF2 at 50 to 400 °C a dose converts or removes nearly all of the main solid in the one layer within reach, so with a deeper reach it might go on.", "rev-vdW-DF2": 0.0, "r²SCAN+rVV10": 0.0, "optB88-vdW": 0.0, "RPBE": 0.0}, {"member": "MoF5", "note": "MoF4 leaves as fast as its vapour pressure in the model allows at 100 °C in rev-vdW-DF2; 200 to 250 °C in r²SCAN+rVV10; 150 to 200 °C in optB88-vdW. That rate is an upper bound, and the pressure can be several powers of ten off, so any etching, onset or end of growth there is unsure. In rev-vdW-DF2 at 175 to 400 °C a dose converts or removes nearly all of the main solid in the one layer within reach, so with a deeper reach it might go on. Near or below the simulated amounts of F*, DFT's layers rebuild the face or react, so their saturation is unsure, and a real face may go on reacting.", "rev-vdW-DF2": 0.0, "r²SCAN+rVV10": 0.0, "optB88-vdW": 0.0, "RPBE": 0.0}, {"member": "MoF6", "note": "MoF4 leaves as fast as its vapour pressure in the model allows at 225 °C in r²SCAN+rVV10. That rate is an upper bound, and the pressure can be several powers of ten off, so any etching, onset or end of growth there is unsure. In rev-vdW-DF2 at 175 to 400 °C a dose converts or removes nearly all of the main solid in the one layer within reach, so with a deeper reach it might go on. Near or below the simulated amounts of F*, DFT's layers rebuild the face or react, so their saturation is unsure, and a real face may go on reacting.", "rev-vdW-DF2": 0.0, "r²SCAN+rVV10": 0.0, "optB88-vdW": 0.0, "RPBE": 0.0}, {"member": "MoH2Cp2", "note": "Any metal from the precursor by itself grows at this compound face's rates, though it would soon cover the face, so such growth may be false. The precursor's carbon has no sink in the model's main runs, so any that stays shuts the face, and limits the growth by assumption. A lack of deposition by the precursor alone, or a window's upper end, is therefore no sign that it's stable. In the other limit, if its carbon can also become graphite with no barrier, which may be too easy, the precursor alone first goes on depositing at 500 °C in rev-vdW-DF2. Only bare C atoms and chains become graphite, so any other fragments can jam the face, and delay that by over 100 K. ", "rev-vdW-DF2": 0.0, "r²SCAN+rVV10": 0.0, "optB88-vdW": 0.0, "RPBE": 0.0}, {"member": "MoI4", "note": "Any metal from the precursor by itself grows at this compound face's rates, though it would soon cover the face, so such growth may be false. MoI3 leaves as fast as its vapour pressure in the model allows at 425 to 450 °C in r²SCAN+rVV10. That rate is an upper bound, and the pressure can be several powers of ten off, so any etching, onset or end of growth there is unsure. In rev-vdW-DF2 MoI4's dose is over 10,000 times its vapour pressure at 50 to 75 °C, so it would probably just condense there. The model doesn't let it, so any growth there may be false. In rev-vdW-DF2 at 150 to 275 °C a dose converts or removes nearly all of the main solid in the one layer within reach, so with a deeper reach it might go on.", "rev-vdW-DF2": 0.0, "r²SCAN+rVV10": 0.0, "optB88-vdW": 0.0, "RPBE": 0.0}, {"member": "MoO2Br2", "note": "MoO2I2 or SiO leaves as fast as its vapour pressure in the model allows at 550 to 650 °C in rev-vdW-DF2; 100 and 550 to 650 °C in optB88-vdW; 425 to 550 °C in RPBE. That rate is an upper bound, and the pressure can be several powers of ten off, so any etching, onset or end of growth there is unsure. Near or below the simulated amounts of O*, DFT's layers rebuild the face or react, so their saturation is unsure, and a real face may go on reacting.", "rev-vdW-DF2": 0.0, "r²SCAN+rVV10": 0.0, "optB88-vdW": 0.0, "RPBE": 0.0}, {"member": "MoO2Cl2", "note": "MoO2I2 or SiO leaves as fast as its vapour pressure in the model allows at 550 to 650 °C in rev-vdW-DF2; 100 and 550 to 650 °C in optB88-vdW; 425 to 550 °C in RPBE. That rate is an upper bound, and the pressure can be several powers of ten off, so any etching, onset or end of growth there is unsure. Near or below the simulated amounts of O*, DFT's layers rebuild the face or react, so their saturation is unsure, and a real face may go on reacting.", "rev-vdW-DF2": 0.0, "r²SCAN+rVV10": 0.0, "optB88-vdW": 0.0, "RPBE": 0.0}, {"member": "MoOCl4", "note": "MoCl4 or MoOCl3 or SiO leaves as fast as its vapour pressure in the model allows at 550 to 650 °C in rev-vdW-DF2; 50 and 550 to 650 °C in optB88-vdW; 425 to 500 °C in RPBE. That rate is an upper bound, and the pressure can be several powers of ten off, so any etching, onset or end of growth there is unsure. At 125 to 225 °C in RPBE the cycles don't settle, but swing, and their mean is given. Such swings need the model's uniform layer, and may not be real. Up to 400 °C the film is etched as MoOCl3 in only some functionals (100 to 400 °C in RPBE), so that may be their error. In rev-vdW-DF2 at 50 to 400 °C a dose converts or removes nearly all of the main solid in the one layer within reach, so with a deeper reach it might go on. Near or below the simulated amounts of O*, DFT's layers rebuild the face or react, so their saturation is unsure, and a real face may go on reacting.", "rev-vdW-DF2": 0.0, "r²SCAN+rVV10": 0.0, "optB88-vdW": 0.0, "RPBE": 0.0}], "agreement": {"margin": 25.0, "all methods but RPBE": {"on_each_member's_sign": {"agree": 0, "disagree": 0, "too_close_to_tell": 15}, "on_each_pair's_order": {"agree": 0, "disagree": 0, "too_close_to_tell": 105}}, "all methods": {"on_each_member's_sign": {"agree": 0, "disagree": 0, "too_close_to_tell": 15}, "on_each_pair's_order": {"agree": 0, "disagree": 0, "too_close_to_tell": 105}}, "r²SCAN+rVV10 against rev-vdW-DF2": {"on_each_member's_sign": {"agree": 0, "disagree": 0, "too_close_to_tell": 15}, "on_each_pair's_order": {"agree": 0, "disagree": 0, "too_close_to_tell": 105}, "mean_difference": 0.0, "mean_absolute_difference_as_percent_of_the_mean_size": null, "mean_absolute_difference_in_changes_between_members_as_percent_of_their_mean_size": null}, "optB88-vdW against rev-vdW-DF2": {"on_each_member's_sign": {"agree": 0, "disagree": 0, "too_close_to_tell": 15}, "on_each_pair's_order": {"agree": 0, "disagree": 0, "too_close_to_tell": 105}, "mean_difference": 0.0, "mean_absolute_difference_as_percent_of_the_mean_size": null, "mean_absolute_difference_in_changes_between_members_as_percent_of_their_mean_size": null}, "RPBE against rev-vdW-DF2": {"on_each_member's_sign": {"agree": 0, "disagree": 0, "too_close_to_tell": 15}, "on_each_pair's_order": {"agree": 0, "disagree": 0, "too_close_to_tell": 105}, "mean_difference": 0.0, "mean_absolute_difference_as_percent_of_the_mean_size": null, "mean_absolute_difference_in_changes_between_members_as_percent_of_their_mean_size": null}}}]}